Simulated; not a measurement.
{"formula": "Nb2Mo4Si5", "space_group": "Ibam", "property": "Bader charges", "method": {"name": "r²SCAN, with Bader's analysis of the density", "program": "our DFT code", "known_error": "In our tests on over 100 crystals, our DFT code's and VASP's mean charges of an element differed by 0.01 e in the median, and by about 0.3 e at most, in perchlorates, where our DFT code's match a calculation with all the electrons."}, "notes": ["Sites are numbered by element in the order of the structure's list, and are given only where an element's atoms differ by 0.05 e or more.", "A Bader charge is not an oxidation state: in a salt it's usually smaller, and in an alloy it also counts how the atoms share the space.", "Our own script averages the atoms' charges, and gives any maximum of the density on a bond between two like atoms of a non-metal or metalloid to those atoms.", "Electrons between the atoms, as in an electride, count as an atom's unless the density has a maximum there."], "values": {"mean_charges_e": {"Nb": 1.06, "Mo": 0.2, "Si": -0.58}, "charges_of_unlike_sites_e": {"Mo1": 0.24, "Mo2": 0.15, "Si1": -0.68, "Si2": -0.36, "Si3": -0.75}, "mean_basin_volumes_Å3": {"Nb": 14.2, "Mo": 14.8, "Si": 14.6}}, "structure": {"cell": {"a": 7.761, "b": 16.301, "c": 5.072}, "sites": [["Nb", "8j", 0.1199, 0.1416, 0], ["Mo", "8g", 0, 0.3076, 0.25], ["Mo", "8j", 0.2469, 0.4388, 0], ["Si", "4a", 0, 0, 0.25], ["Si", "8j", 0.0794, 0.5635, 0], ["Si", "8j", 0.2055, 0.7882, 0]], "relaxed_in": "r²SCAN", "starting_structure": "a guess, made by putting other elements into another crystal's structure, and relaxing or resizing it with learned potentials"}, "ground_state": {"method": "r²SCAN", "program": "our DFT code", "energy_above_hull_meV_per_atom": 23, "magnetic_order": "none"}, "run_times": {"this_property": ["Our DFT code, r²SCAN single point with Bader charges (22 atoms, 320 k-points): 29 s on 16 vCPUs (AMD EPYC)."]}}